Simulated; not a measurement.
{"material": "Pbam Y₄C₅(010) on C2/c Y₂GeO₅(20-1)", "family": "metals on semiconductors and insulators", "design": {"substrate": "Y2GeO5", "film": "Y4C5", "fit": 1}, "method": "One abrupt interface between two stoichiometric slabs in vacuum, at 0 K, with the film strained to the substrate. Indices are on the axes of each space group's standard setting. Each crystal was relaxed beforehand in r²SCAN+rVV10 in VASP. The learned potential PET-MAD ranked its faces and endings, and with D3 chose the arrangement, and but for magnetic metals and some other magnets set the film's thinning and inner displacements and each slab's far face, which DFT holds as they are. r²SCAN+rVV10 in our DFT code (PAW, 480 eV, dipole correction) relaxed up to 6 Å on each side of the interface, and the same atoms of each slab alone, for up to three pairs of endings. The values are those of the pair with the highest work of separation less the cost of its two cuts, which is the potential's less what the bare slabs gain in DFT. Band edges are those of the unstrained bulk crystals in HSE06, plus any spin–orbit shift from r²SCAN in VASP, lined up by the atoms' potentials in each slab's middle, and followed to the interface along any field there.", "check_against_measurements": {"summary": "The barriers were compared with published measurements on 249 pairs, whatever face was measured and with a pair's two barriers related by its measured gap, and were 0.45 eV off for electrons and 0.53 for holes (root mean square), with the largest misses on wide gaps. Their differences between two substrates under one metal beat predicting none, though for electrons only narrowly without the gaps of over 5 eV, but those between two metals on one substrate didn't: they were 0.44 eV off against 0.38, though 70% of those measured at 0.2 eV or more had the right sign. The works were compared with those of 62 pairs, mostly from liquid drops on ceramics or glass and then raised by 28% (the median by which the solid metals' calculated surface energies exceed their liquids' measured surface tensions), and were 0.76 J/m² too high on average, most of all on nitrides, SiC and diamond, and their differences were worse than predicting none (1.04 against 0.54 J/m²). The dipole is unchecked. Where two metals' barriers were calculated to differ by 0.65 eV or more, the measured difference was typically a third of that, so a ranking of metals is the calculation's, and may not hold in real contacts. The 25 electron barriers that were calculated at 0.6 eV or less, with 1.5 eV or more for holes, were 0.5 eV too low on average. About a fifth of the library was added after this comparison: most of its magnets, ordered alloys and semimetals, every crystal of over 24 atoms, and those with Pr, Nd or a noble gas. Eleven electron barriers with those metals, seven of them Cr's, were then 0.77 eV off, or 0.43 without Cr on BN, which was 2.2 eV too low. Three more were stopped unfinished.", "properties": {"electron barrier": {"bar": "missed, with an error in a change of substrate of 0.63 eV, against a bar of 0.40 and 1.31 for predicting no change", "least_change_taken_as_resolved": "0.65 eV"}, "hole barrier": {"bar": "missed, with an error in a change of substrate of 0.80 eV, against a bar of 0.40 and 1.71 for predicting no change", "least_change_taken_as_resolved": "0.8 eV"}}, "failed": {"a barrier's change between two metals on one substrate": "an error of 0.44 eV, against a bar of 0.40 and 0.38 for predicting no change", "work of separation": "an error in a change of 1.04 J/m², against a bar of 0.45 and 0.54 for predicting no change"}}, "known_limit": "Against measurements of liquid metals on crystals with a gap, this method's works of separation did worse than predicting no change. They are those of ideal, clean faces, and can be many times the measured ones, above all on diamond, SiC and nitrides. Our DFT code often warns that a k-mesh, which is shifted off Γ, lacks the crystal's symmetry. For 107 bulk crystals with that warning, the HSE06 gaps were within 0.1 eV of VASP's. Its effect on the slabs is untested.", "warnings": ["Only those faces of Y₂GeO₅ that have small cells were tried, so it may have one of lower energy.", "Nothing tests how far the two crystals would react in time, or whether this interface could be grown. Other faces, endings or oxygen contents can give very different values."], "caution": "Some of these results are doubtful; see the notes after them.", "substrate": {"formula": "Y2GeO5", "space_group": "C2/c", "lattice_lengths_A": [14.874, 6.804, 10.409], "face": "(20-1)", "cells_in_the_ending": 1, "outer_planes_before_relaxing": "O, YO at 1.2 Å, YGeO at 1.5 Å, O₂ at 1.8 Å", "on_the_relaxed_bare_face": "each element's outermost atom lies at a depth of 0.0 Å for O, 1.1 Å for Y and 1.2 Å for Ge", "hse06_gap_eV": 5.86, "r2scan_rvv10_gap_without_spin_orbit_coupling_eV": 4.73, "spin_orbit_coupling_included": true, "bare_ionisation_energy_eV": 7.55, "bare_electron_affinity_eV": 1.69}, "film": {"formula": "Y4C5", "space_group": "Pbam", "lattice_lengths_A": [6.567, 11.939, 3.661], "face": "(010)", "cells_in_the_ending": 1, "outer_planes_before_relaxing": "Y, C at 0.5 Å, Y at 1.0 Å, C at 2.4 Å", "on_the_relaxed_bare_face": "each element's outermost atom lies at a depth of 0.0 Å for Y and 0.4 Å for C", "note": "The lattice lengths are the unstrained crystal's, and the bare levels the strained film's.", "bare_work_function_eV": 3.16}, "fit": "5 cells of Y₄C₅(010) on 2 of Y₂GeO₅(20-1), with [100] along [010], in 123.1 Å² and 250 atoms; the film is strained by +3.6% and −1.2% in the plane and −0.4% along its normal", "values": {"electron_barrier_eV": 1.06, "hole_barrier_eV": 4.8, "work_of_separation_J_per_m2": 1.7, "shortest_distance_across_A": 2.17, "interface_dipole_eV": 0.41}, "standard_errors": {"work_of_separation_J_per_m2": 0.03, "electron_barrier_eV": 0.4, "hole_barrier_eV": 0.4, "interface_dipole_eV": 0.17, "shortest_distance_across_A": 0.1}, "definitions": {"electron_barrier_eV": "The substrate's conduction edge less the Fermi level.", "hole_barrier_eV": "The Fermi level less the substrate's valence edge.", "work_of_separation_J_per_m2": "The energy to part the interface into two relaxed slabs, with the film still strained.", "shortest_distance_across_A": "The shortest distance between an atom of the substrate and one of the film.", "interface_dipole_eV": "How far joining raises the film's levels against the substrate's, from where a common vacuum level puts them.", "standard_errors": "Rough allowances for tied endings, a field in a slab, charge in r²SCAN's bands or a semimetal's gap on the k-mesh. They aren't statistical, and leave out the method's own error."}, "search": ["the learned potential PET-MAD, with D3's dispersion, relaxed 64 placings of 2 pairs of endings, and has a work of separation of 1.79 J/m² for this one", "Y₂GeO₅ ends, before relaxing and in one cell of its face, in O, YO at 1.2 Å, YGeO at 1.5 Å, O₂ at 1.8 Å", "Y₄C₅ ends, before relaxing and in one cell of its face, in Y, C at 0.5 Å, Y at 1.0 Å, C at 2.4 Å"], "other_endings": ["in the same DFT with Y₄C₅ ending in C, Y at 0.5 Å, C at 0.9 Å, C at 1.3 Å, which ranks 0.04 J/m² behind: electron barrier 1.86 eV, hole barrier 4.00 eV, dipole +0.07 eV and work of separation 1.64 J/m², with a bare work function of 3.62 eV for Y₄C₅ and C–Ge nearest across (its joined cell's furthest atom, of O, moved 2.71 Å; less sure, for a rearranged joined cell, the start of a reaction or of mixing and a slab that may have changed form)", "another pair of endings ties with the first, in this ranking or in the potential's alone, so its values could have come first"], "bonding": "shortest distance across 2.17 Å (Y–O, the film's atom first); contacts within 1.17 times their covalent radii and 0.7 Å of both atoms' shortest: Y–O 9.8 per nm² at 2.17–2.86 Å, C–Y 1.6 per nm² at 2.44–2.48 Å, Y–Ge 1.6 per nm² at 2.82–3.43 Å, Y–Y 0.8 per nm² at 3.43 Å", "structure": {"cell_A": [[6.804, 0.0, 0.0], [0.0, 18.089, 0.0], [0.0, 0.0, 43.2]], "symbols": "O O Y O Y Ge O O O O Ge Y O Y O O O O Y O Y Ge O O O O Ge Y O Y O O O O Y O Y Ge O O O O Ge Y O Y O O O O Y O Y Ge O O O O Ge Y O Y O O O O Y O Y Ge O O O O Ge Y O Y O O O O Y O Y Ge O O O O Ge Y O Y O O O O Y O Y Ge O O O O Ge Y O Y O O O O Y O Y Ge O O O O Ge Y O Y O O O O Y O Y Ge O O O O Ge Y O Y O O O O Y O Y Ge O O O O Ge Y O Y O O C Y C C Y C Y C Y C Y C C Y C Y C Y C Y C C Y C Y C Y C Y C C Y C Y C Y C Y C C Y C Y C Y C Y C C Y C Y C Y C Y C C Y C Y C Y C Y C C Y C Y C Y C Y C C Y C Y C Y C Y C C Y C Y C Y", "substrate_atoms": 160, "positions_from_the_learned_potential_A": [[0.3, 5.42, 6.82], [6.48, 1.49, 7.55], [1.76, 0.9, 7.92], [1.78, 3.17, 7.96], [6.46, 3.69, 8.08], [0.66, 6.6, 8.02], [4.33, 4.53, 8.38], [6.33, 7.99, 7.92], [3.59, 1.7, 8.96], [6.78, 5.78, 9.48], [3.14, 3.41, 9.02], [4.58, 6.67, 9.07], [2.24, 7.18, 8.59], [5.42, 0.47, 9.14], [4.22, 8.91, 9.53], [5.96, 2.58, 10.05], [2.55, 3.97, 10.56], [4.05, 6.58, 11.11], [1.68, 5.99, 11.28], [2.0, 8.64, 11.41], [4.26, 8.83, 11.74], [6.18, 2.99, 11.71], [2.87, 0.81, 11.91], [0.08, 4.54, 12.08], [0.01, 7.14, 12.36], [0.49, 1.87, 12.42], [0.65, 8.76, 12.57], [2.51, 2.92, 12.58], [4.77, 3.1, 12.78], [5.05, 5.7, 12.9], [2.73, 5.16, 13.12], [4.46, 7.79, 13.7], [4.46, 0.21, 14.18], [2.73, 2.84, 14.77], [5.05, 2.3, 14.99], [4.77, 4.9, 15.11], [2.51, 5.08, 15.3], [4.05, 8.29, 15.31], [0.49, 6.13, 15.46], [0.01, 0.86, 15.52], [6.79, 3.41, 16.0], [2.91, 7.19, 16.05], [6.16, 5.03, 16.2], [0.89, 8.24, 16.21], [5.44, 8.42, 16.41], [1.75, 1.97, 16.53], [4.07, 1.44, 16.75], [2.35, 4.07, 17.34], [5.75, 5.52, 17.81], [0.67, 8.16, 18.4], [5.15, 7.62, 18.62], [2.03, 1.17, 18.74], [4.29, 1.35, 18.94], [2.75, 4.56, 18.95], [6.31, 2.41, 19.1], [3.44, 6.15, 19.2], [3.42, 8.75, 19.57], [3.87, 3.45, 19.74], [0.68, 1.33, 19.87], [5.93, 4.48, 19.74], [1.36, 4.63, 20.01], [1.72, 7.29, 20.14], [6.18, 6.72, 20.33], [4.28, 0.32, 21.07], [1.17, 1.78, 21.48], [6.28, 4.37, 21.95], [1.73, 3.93, 22.21], [1.46, 6.31, 22.24], [5.87, 6.55, 22.37], [4.04, 0.8, 22.72], [3.93, 7.74, 22.34], [3.25, 2.33, 23.25], [3.78, 5.09, 23.0], [6.49, 8.48, 23.21], [2.84, 6.7, 23.38], [0.93, 0.91, 23.68], [5.54, 1.12, 23.55], [5.3, 3.46, 23.6], [0.7, 3.07, 24.09], [4.8, 9.51, 25.31], [3.7, 14.47, 6.82], [3.07, 10.54, 7.55], [5.16, 9.95, 7.92], [5.18, 12.21, 7.96], [3.06, 12.73, 8.08], [4.06, 15.65, 8.02], [0.92, 13.57, 8.38], [2.93, 17.04, 7.92], [0.19, 10.74, 8.96], [3.38, 14.82, 9.48], [6.55, 12.46, 9.02], [1.18, 15.72, 9.07], [5.64, 16.23, 8.59], [2.02, 9.51, 9.14], [0.81, 17.95, 9.53], [2.55, 11.63, 10.05], [5.95, 13.02, 10.56], [0.65, 15.63, 11.11], [5.08, 15.04, 11.28], [5.4, 17.69, 11.41], [0.86, 17.87, 11.74], [2.77, 12.04, 11.71], [6.28, 9.85, 11.91], [3.48, 13.59, 12.08], [3.41, 16.18, 12.36], [3.89, 10.91, 12.42], [4.05, 17.8, 12.57], [5.91, 11.97, 12.58], [1.37, 12.15, 12.78], [1.65, 14.74, 12.9], [6.13, 14.21, 13.12], [1.05, 16.84, 13.7], [1.05, 9.25, 14.18], [6.13, 11.88, 14.77], [1.65, 11.35, 14.99], [1.37, 13.94, 15.11], [5.91, 14.12, 15.3], [0.65, 17.33, 15.31], [3.89, 15.18, 15.46], [3.41, 9.91, 15.52], [3.39, 12.45, 16.0], [6.31, 16.23, 16.05], [2.75, 14.07, 16.2], [4.29, 17.28, 16.21], [2.03, 17.46, 16.41], [5.15, 11.02, 16.53], [0.67, 10.48, 16.75], [5.75, 13.11, 17.34], [2.35, 14.57, 17.81], [4.07, 17.2, 18.4], [1.75, 16.66, 18.62], [5.44, 10.22, 18.74], [0.89, 10.4, 18.94], [6.16, 13.61, 18.95], [2.91, 11.45, 19.1], [6.8, 15.22, 19.2], [0.01, 17.8, 19.75], [0.48, 12.51, 19.72], [4.05, 10.36, 19.8], [2.51, 13.54, 19.8], [4.77, 13.78, 20.08], [5.04, 16.34, 20.17], [2.72, 15.83, 20.43], [1.16, 9.39, 20.98], [4.36, 10.99, 21.4], [2.52, 13.57, 22.08], [4.87, 12.98, 22.38], [4.73, 15.43, 22.5], [2.4, 15.73, 22.51], [0.8, 9.69, 22.64], [0.41, 16.68, 23.14], [6.6, 11.16, 22.91], [6.59, 13.92, 23.78], [3.0, 17.7, 23.54], [5.99, 15.6, 23.75], [4.56, 9.69, 23.19], [2.24, 10.11, 23.59], [1.53, 12.36, 23.74], [3.82, 12.44, 24.2], [5.22, 15.92, 25.33], [6.22, 10.1, 36.38], [0.94, 8.29, 35.63], [2.63, 10.1, 34.95], [6.02, 10.11, 35.1], [4.34, 8.3, 34.74], [1.75, 10.11, 33.96], [6.45, 10.11, 32.71], [4.73, 8.3, 32.32], [3.14, 10.11, 31.82], [0.54, 10.14, 30.35], [5.39, 8.31, 29.9], [3.69, 10.14, 29.55], [0.27, 10.16, 29.06], [1.95, 8.31, 28.88], [3.91, 10.13, 28.24], [6.4, 10.06, 26.73], [1.27, 8.23, 26.62], [2.81, 10.0, 25.98], [6.22, 13.72, 36.38], [0.94, 11.91, 35.63], [2.63, 13.72, 34.95], [6.02, 13.72, 35.1], [4.34, 11.91, 34.74], [1.75, 13.72, 33.96], [6.45, 13.73, 32.71], [4.73, 11.92, 32.32], [3.14, 13.73, 31.82], [0.53, 13.75, 30.29], [5.41, 11.95, 29.87], [3.74, 13.73, 29.57], [0.35, 13.78, 28.98], [2.01, 11.96, 28.73], [4.01, 13.69, 28.25], [6.79, 13.86, 26.58], [1.42, 12.04, 26.24], [3.29, 13.68, 26.03], [6.22, 17.33, 36.38], [0.94, 15.53, 35.63], [2.63, 17.34, 34.95], [6.02, 17.34, 35.1], [4.34, 15.53, 34.74], [1.75, 17.34, 33.96], [6.45, 17.34, 32.71], [4.73, 15.54, 32.32], [3.14, 17.35, 31.82], [0.59, 17.33, 30.36], [5.45, 15.54, 29.87], [3.76, 17.37, 29.51], [0.38, 17.31, 29.04], [2.13, 15.53, 28.75], [4.04, 17.36, 28.2], [6.69, 17.23, 26.76], [1.69, 15.51, 26.31], [3.17, 17.28, 25.88], [6.22, 2.86, 36.38], [0.94, 1.06, 35.63], [2.63, 2.87, 34.95], [6.02, 2.87, 35.1], [4.34, 1.06, 34.74], [1.75, 2.87, 33.96], [6.45, 2.87, 32.71], [4.73, 1.06, 32.32], [3.14, 2.88, 31.82], [0.58, 2.84, 30.35], [5.45, 1.04, 29.88], [3.74, 2.85, 29.44], [0.29, 2.82, 29.05], [2.06, 1.04, 28.66], [3.87, 2.86, 28.12], [6.53, 2.9, 26.75], [1.41, 0.95, 26.2], [2.7, 2.99, 25.77], [6.22, 6.48, 36.38], [0.94, 4.68, 35.63], [2.63, 6.48, 34.95], [6.02, 6.49, 35.1], [4.34, 4.68, 34.74], [1.75, 6.49, 33.96], [6.45, 6.49, 32.71], [4.73, 4.68, 32.32], [3.14, 6.5, 31.82], [0.52, 6.49, 30.41], [5.4, 4.67, 29.9], [3.71, 6.5, 29.56], [0.25, 6.47, 29.11], [1.98, 4.65, 28.87], [4.03, 6.52, 28.26], [6.47, 6.43, 26.85], [1.34, 4.73, 26.62], [2.82, 6.47, 26.17]], "relaxed_positions_A": [[0.3, 5.42, 6.82], [6.48, 1.49, 7.55], [1.76, 0.9, 7.92], [1.78, 3.17, 7.96], [6.46, 3.69, 8.08], [0.66, 6.6, 8.02], [4.33, 4.53, 8.38], [6.33, 7.99, 7.92], [3.59, 1.7, 8.96], [6.78, 5.78, 9.48], [3.14, 3.41, 9.02], [4.58, 6.67, 9.07], [2.24, 7.18, 8.59], [5.42, 0.47, 9.14], [4.22, 8.91, 9.53], [5.96, 2.58, 10.05], [2.55, 3.97, 10.56], [4.05, 6.58, 11.11], [1.68, 5.99, 11.28], [2.0, 8.64, 11.41], [4.26, 8.83, 11.74], [6.18, 2.99, 11.71], [2.87, 0.81, 11.91], [0.08, 4.54, 12.08], [0.01, 7.14, 12.36], [0.49, 1.87, 12.42], [0.65, 8.76, 12.57], [2.51, 2.92, 12.58], [4.77, 3.1, 12.78], [5.05, 5.7, 12.9], [2.73, 5.16, 13.12], [4.46, 7.79, 13.7], [4.46, 0.21, 14.18], [2.73, 2.84, 14.77], [5.05, 2.3, 14.99], [4.77, 4.9, 15.11], [2.51, 5.08, 15.3], [4.05, 8.29, 15.31], [0.49, 6.13, 15.46], [0.01, 0.86, 15.52], [6.79, 3.41, 16.0], [2.91, 7.19, 16.05], [6.16, 5.03, 16.2], [0.89, 8.24, 16.21], [5.44, 8.42, 16.41], [1.75, 1.97, 16.53], [4.07, 1.44, 16.75], [2.35, 4.07, 17.34], [5.75, 5.52, 17.81], [0.67, 8.16, 18.4], [5.15, 7.62, 18.62], [2.03, 1.17, 18.74], [4.29, 1.35, 18.94], [2.75, 4.56, 18.95], [6.31, 2.41, 19.1], [3.41, 6.17, 19.14], [3.42, 8.75, 19.55], [3.89, 3.45, 19.69], [0.67, 1.32, 19.87], [5.94, 4.5, 19.76], [1.37, 4.65, 19.99], [1.71, 7.3, 20.19], [6.16, 6.73, 20.33], [4.25, 0.32, 21.03], [1.15, 1.79, 21.46], [6.29, 4.39, 21.9], [1.71, 3.92, 22.22], [1.42, 6.33, 22.27], [5.86, 6.54, 22.42], [4.02, 0.75, 22.7], [3.9, 7.72, 22.34], [3.2, 2.27, 23.2], [3.73, 5.01, 22.79], [6.46, 8.51, 23.14], [2.87, 6.59, 23.37], [0.96, 0.93, 23.71], [5.54, 1.07, 23.49], [5.26, 3.38, 23.45], [0.62, 3.09, 24.04], [4.81, 9.47, 25.32], [3.7, 14.47, 6.82], [3.07, 10.54, 7.55], [5.16, 9.95, 7.92], [5.18, 12.21, 7.96], [3.06, 12.73, 8.08], [4.06, 15.65, 8.02], [0.92, 13.57, 8.38], [2.93, 17.04, 7.92], [0.19, 10.74, 8.96], [3.38, 14.82, 9.48], [6.55, 12.46, 9.02], [1.18, 15.72, 9.07], [5.64, 16.23, 8.59], [2.02, 9.51, 9.14], [0.81, 17.95, 9.53], [2.55, 11.63, 10.05], [5.95, 13.02, 10.56], [0.65, 15.63, 11.11], [5.08, 15.04, 11.28], [5.4, 17.69, 11.41], [0.86, 17.87, 11.74], [2.77, 12.04, 11.71], [6.28, 9.85, 11.91], [3.48, 13.59, 12.08], [3.41, 16.18, 12.36], [3.89, 10.91, 12.42], [4.05, 17.8, 12.57], [5.91, 11.97, 12.58], [1.37, 12.15, 12.78], [1.65, 14.74, 12.9], [6.13, 14.21, 13.12], [1.05, 16.84, 13.7], [1.05, 9.25, 14.18], [6.13, 11.88, 14.77], [1.65, 11.35, 14.99], [1.37, 13.94, 15.11], [5.91, 14.12, 15.3], [0.65, 17.33, 15.31], [3.89, 15.18, 15.46], [3.41, 9.91, 15.52], [3.39, 12.45, 16.0], [6.31, 16.23, 16.05], [2.75, 14.07, 16.2], [4.29, 17.28, 16.21], [2.03, 17.46, 16.41], [5.15, 11.02, 16.53], [0.67, 10.48, 16.75], [5.75, 13.11, 17.34], [2.35, 14.57, 17.81], [4.07, 17.2, 18.4], [1.75, 16.66, 18.62], [5.44, 10.22, 18.74], [0.89, 10.4, 18.94], [6.16, 13.61, 18.95], [2.91, 11.45, 19.1], [6.79, 15.23, 19.17], [-0.01, 17.79, 19.69], [0.5, 12.51, 19.68], [4.04, 10.36, 19.81], [2.52, 13.54, 19.84], [4.77, 13.78, 20.06], [5.03, 16.33, 20.2], [2.7, 15.82, 20.41], [1.15, 9.41, 20.96], [4.36, 10.98, 21.4], [2.53, 13.56, 22.08], [4.87, 12.96, 22.41], [4.71, 15.45, 22.46], [2.38, 15.71, 22.53], [0.77, 9.72, 22.62], [0.4, 16.71, 23.03], [6.59, 11.2, 22.89], [6.58, 13.96, 23.72], [2.99, 17.67, 23.51], [5.99, 15.64, 23.7], [4.51, 9.67, 23.22], [2.21, 10.12, 23.56], [1.52, 12.36, 23.77], [3.84, 12.4, 24.21], [5.26, 15.98, 25.27], [6.24, 10.16, 36.37], [0.95, 8.36, 35.63], [2.64, 10.16, 34.95], [6.04, 10.17, 35.1], [4.35, 8.36, 34.74], [1.77, 10.17, 33.95], [6.47, 10.17, 32.71], [4.75, 8.36, 32.32], [3.16, 10.18, 31.82], [0.46, 10.22, 30.32], [5.38, 8.39, 29.91], [3.67, 10.22, 29.54], [0.24, 10.22, 29.01], [1.92, 8.42, 28.88], [3.88, 10.21, 28.24], [6.44, 10.12, 26.69], [1.38, 8.33, 26.59], [2.85, 10.12, 26.0], [6.24, 13.78, 36.37], [0.95, 11.97, 35.63], [2.64, 13.78, 34.95], [6.04, 13.78, 35.1], [4.35, 11.98, 34.74], [1.77, 13.79, 33.95], [6.47, 13.79, 32.71], [4.75, 11.98, 32.32], [3.16, 13.79, 31.82], [0.49, 13.81, 30.25], [5.38, 12.01, 29.88], [3.71, 13.78, 29.57], [0.29, 13.86, 28.94], [1.95, 12.03, 28.76], [3.91, 13.77, 28.25], [6.78, 13.92, 26.55], [1.39, 12.1, 26.19], [3.29, 13.7, 26.03], [6.24, 17.4, 36.37], [0.95, 15.59, 35.63], [2.64, 17.4, 34.95], [6.04, 17.4, 35.1], [4.35, 15.59, 34.74], [1.77, 17.4, 33.95], [6.47, 17.41, 32.71], [4.75, 15.6, 32.32], [3.16, 17.41, 31.82], [0.57, 17.39, 30.33], [5.41, 15.6, 29.86], [3.74, 17.42, 29.51], [0.34, 17.37, 29.02], [2.08, 15.59, 28.72], [3.96, 17.39, 28.19], [6.7, 17.29, 26.72], [1.71, 15.55, 26.23], [3.19, 17.33, 25.89], [6.24, 2.92, 36.37], [0.95, 1.12, 35.63], [2.64, 2.93, 34.95], [6.04, 2.93, 35.1], [4.35, 1.12, 34.74], [1.77, 2.93, 33.95], [6.47, 2.94, 32.71], [4.75, 1.13, 32.32], [3.16, 2.94, 31.82], [0.53, 2.88, 30.31], [5.41, 1.11, 29.86], [3.71, 2.9, 29.45], [0.27, 2.89, 29.0], [2.0, 1.09, 28.67], [3.79, 2.94, 28.13], [6.64, 2.98, 26.64], [1.41, 0.99, 26.15], [2.83, 3.05, 25.84], [6.24, 6.54, 36.37], [0.95, 4.74, 35.63], [2.64, 6.55, 34.95], [6.04, 6.55, 35.1], [4.35, 4.74, 34.74], [1.77, 6.55, 33.95], [6.47, 6.55, 32.71], [4.75, 4.74, 32.32], [3.16, 6.56, 31.82], [0.45, 6.55, 30.42], [5.4, 4.72, 29.9], [3.71, 6.56, 29.45], [0.31, 6.54, 29.1], [1.96, 4.69, 28.85], [4.31, 6.58, 28.27], [6.57, 6.54, 26.83], [1.48, 4.84, 26.55], [2.97, 6.59, 26.19]], "largest_force_eV_per_A": 0.075}, "notes_on_the_results": {"warnings": ["The joined cell has rearranged, moving an atom of O in Y₂GeO₅ by 3.4 Å, and another search could end elsewhere.", "The crystals have begun to react or mix, and the values include that. These atoms have lost at least half of their shortest bonds to their own crystal, and are bonded to the other: 1 O of Y₂GeO₅ (from Ge to Y)."]}, "run_times": ["structure search with the learned potential PET-MAD and D3 (250 atoms): 1,284 s on 16 vCPUs (AMD EPYC).", "r²SCAN+rVV10 potentials and edges of a bulk crystal in our DFT code (32 atoms): 24 s on 16 vCPUs (Intel Xeon).", "HSE06 band edges of a bulk crystal in our DFT code (32 atoms): 8 s on 60 vCPUs (AMD EPYC).", "r²SCAN+rVV10 relaxation of a slab in our DFT code, 5 runs (90 to 250 atoms): 150 to 3,535 s each on 16 vCPUs (AMD EPYC).", "r²SCAN+rVV10 single point of a slab in our DFT code, 2 runs (250 atoms): 300 to 306 s each on 60 vCPUs (Intel Xeon).", "r²SCAN+rVV10 single point of a slab in our DFT code, 3 runs (90 to 160 atoms): 87 to 581 s each on 16 vCPUs (AMD EPYC, Intel Xeon)."]}